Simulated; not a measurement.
{"series": "Reactions of YCp3 in the gas: exchange at Y–Cp", "what_changes": "the other molecule", "about": "These values are gathered from the members' own records, and the series may have further members that aren't given here. A pair of members is compared in the methods that have both. The methods disagree on it if two put it in opposite orders, each by more than any stated margin, and it's otherwise too close to tell if one is within that margin. Signs are counted likewise. A percentage is null where the mean size is within the margin. Agreement between methods doesn't show that they're right.", "quantities": [{"quantity": "the reaction's enthalpy at 298 K, in kJ/mol", "methods_and_checks": ["Single points in def2-TZVPD in PySCF, on ωB97X-D3(BJ) structures (or in a few cases ωB97X-V's) that the learned potential OrbMol-v2 proposed, with harmonic thermal terms. Each is one reaction of free molecules in the gas, which was listed by rule, and the pair may react faster in another way. Against measurements on small molecules, ωB97M-V missed three of our five marks. Its reaction enthalpies are off by 7 kJ/mol on average (8%) in 27 cases with no transition metal, which passed, and by 20 (24%) in 14 with one, which missed. Its 16 rates of abstraction are off threefold on average, which passed. Its 12 other rates are off twentyfold, and their changes between like cases by 106%, which missed. The worst are its only two of transition metals: Ti(NMe2)4 with NH3 is ten million times too slow, for no known reason, and Fe(CO)4 with H2, which changes spin, 20,000 times too fast. Its 20 activation energies are off by 7 kJ/mol (42%), which missed. In that order CCSD(T), which lacks that Ti case, is off by 6%, 16%, elevenfold, eightfold and 21%. Four more cases have no calculated rate. Nearly all the rates are of silanes and germanes, and none is of Mo, W, Ru, Rh or Ir, nor of an exchange between centres, a silylation, an addition to an oxo or a transfer of O."], "members": [{"member": "YCp3 + Al(CH3)3 → Y(CH3)Cp2 + Al(CH3)2Cp (Cp is cyclopentadienyl, C5H5)", "ωB97M-V": 121.5, "PW6B95-D3(BJ)": 122.7, "PBE0-D3(BJ)": 114.9, "r²SCAN-D4": 115.5}, {"member": "YCp3 + AlCl3 → YCp2Cl + AlCpCl2 (Cp is cyclopentadienyl, C5H5)", "note": "Its own record has doubts.", "ωB97M-V": 6.4, "PW6B95-D3(BJ)": 3.4, "PBE0-D3(BJ)": -4.8, "r²SCAN-D4": 0.8}, {"member": "YCp3 + AlH3 → YHCp2 + AlH2Cp (Cp is cyclopentadienyl, C5H5)", "ωB97M-V": 98.5, "PW6B95-D3(BJ)": 99.7, "PBE0-D3(BJ)": 90.2, "r²SCAN-D4": 92.0}, {"member": "YCp3 + CH3OH → Y(CH3O)Cp2 + CpH (Cp is cyclopentadienyl, C5H5)", "ωB97M-V": 17.3, "PW6B95-D3(BJ)": 25.4, "PBE0-D3(BJ)": 15.9, "r²SCAN-D4": 8.7}, {"member": "YCp3 + HCOOH → Y(HCOO)Cp2 + CpH (Cp is cyclopentadienyl, C5H5)", "note": "Its own record has doubts.", "ωB97M-V": -76.9, "PW6B95-D3(BJ)": -65.3, "PBE0-D3(BJ)": -73.5, "r²SCAN-D4": -82.8}, {"member": "YCp3 + HCl → YCp2Cl + CpH (Cp is cyclopentadienyl, C5H5)", "note": "Its own record has doubts.", "ωB97M-V": -44.7, "PW6B95-D3(BJ)": -37.4, "PBE0-D3(BJ)": -49.6, "r²SCAN-D4": -50.2}, {"member": "YCp3 + HI → YCp2I + CpH (Cp is cyclopentadienyl, C5H5)", "ωB97M-V": -45.3, "PW6B95-D3(BJ)": -39.8, "PBE0-D3(BJ)": -54.0, "r²SCAN-D4": -48.3}, {"member": "YCp3 + N2H4 → Y(NH2NH)Cp2 + CpH (Cp is cyclopentadienyl, C5H5)", "ωB97M-V": 46.9, "PW6B95-D3(BJ)": 56.1, "PBE0-D3(BJ)": 46.1, "r²SCAN-D4": 39.3}, {"member": "YCp3 + SiH4 → Y(SiH3)Cp2 + CpH (Cp is cyclopentadienyl, C5H5)", "ωB97M-V": 171.2, "PW6B95-D3(BJ)": 175.7, "PBE0-D3(BJ)": 154.2, "r²SCAN-D4": 166.7}], "agreement": {"margin": 4.0, "all methods": {"on_each_member's_sign": {"agree": 8, "disagree": 1}, "on_each_pair's_order": {"agree": 35, "disagree": 0, "too_close_to_tell": 1}}, "PW6B95-D3(BJ) against ωB97M-V": {"on_each_member's_sign": {"agree": 8, "disagree": 0, "too_close_to_tell": 1}, "on_each_pair's_order": {"agree": 35, "disagree": 0, "too_close_to_tell": 1}, "mean_difference": 5.07, "mean_absolute_difference_as_percent_of_the_mean_size": 8.2, "mean_absolute_difference_in_changes_between_members_as_percent_of_their_mean_size": 5.4}, "PBE0-D3(BJ) against ωB97M-V": {"on_each_member's_sign": {"agree": 8, "disagree": 1}, "on_each_pair's_order": {"agree": 35, "disagree": 0, "too_close_to_tell": 1}, "mean_difference": -6.17, "mean_absolute_difference_as_percent_of_the_mean_size": 9.9, "mean_absolute_difference_in_changes_between_members_as_percent_of_their_mean_size": 7.2}, "r²SCAN-D4 against ωB97M-V": {"on_each_member's_sign": {"agree": 8, "disagree": 0, "too_close_to_tell": 1}, "on_each_pair's_order": {"agree": 35, "disagree": 0, "too_close_to_tell": 1}, "mean_difference": -5.91, "mean_absolute_difference_as_percent_of_the_mean_size": 8.5, "mean_absolute_difference_in_changes_between_members_as_percent_of_their_mean_size": 1.9}}}, {"quantity": "the enthalpy of the fastest path's highest saddle over the free reactants at 298 K, in kJ/mol", "methods_and_checks": ["Single points in def2-TZVPD in PySCF, on ωB97X-D3(BJ) structures (or in a few cases ωB97X-V's) that the learned potential OrbMol-v2 proposed, with harmonic thermal terms. Each is one reaction of free molecules in the gas, which was listed by rule, and the pair may react faster in another way. Against measurements on small molecules, ωB97M-V missed three of our five marks. Its reaction enthalpies are off by 7 kJ/mol on average (8%) in 27 cases with no transition metal, which passed, and by 20 (24%) in 14 with one, which missed. Its 16 rates of abstraction are off threefold on average, which passed. Its 12 other rates are off twentyfold, and their changes between like cases by 106%, which missed. The worst are its only two of transition metals: Ti(NMe2)4 with NH3 is ten million times too slow, for no known reason, and Fe(CO)4 with H2, which changes spin, 20,000 times too fast. Its 20 activation energies are off by 7 kJ/mol (42%), which missed. In that order CCSD(T), which lacks that Ti case, is off by 6%, 16%, elevenfold, eightfold and 21%. Four more cases have no calculated rate. Nearly all the rates are of silanes and germanes, and none is of Mo, W, Ru, Rh or Ir, nor of an exchange between centres, a silylation, an addition to an oxo or a transfer of O."], "members": [{"member": "YCp3 + CH3OH → Y(CH3O)Cp2 + CpH (Cp is cyclopentadienyl, C5H5)", "ωB97M-V": 4.2, "PW6B95-D3(BJ)": 12.3, "PBE0-D3(BJ)": -4.2, "r²SCAN-D4": -17.9}, {"member": "YCp3 + HCOOH → Y(HCOO)Cp2 + CpH (Cp is cyclopentadienyl, C5H5)", "note": "Its own record has doubts.", "ωB97M-V": -25.8, "PW6B95-D3(BJ)": -26.1, "PBE0-D3(BJ)": -33.0, "r²SCAN-D4": -49.9}, {"member": "YCp3 + HCl → YCp2Cl + CpH (Cp is cyclopentadienyl, C5H5)", "note": "Its own record has doubts.", "ωB97M-V": -5.3, "PW6B95-D3(BJ)": -13.1, "PBE0-D3(BJ)": -20.9, "r²SCAN-D4": -30.1}, {"member": "YCp3 + HI → YCp2I + CpH (Cp is cyclopentadienyl, C5H5)", "ωB97M-V": 2.4, "PW6B95-D3(BJ)": -12.5, "PBE0-D3(BJ)": -16.6, "r²SCAN-D4": -18.5}, {"member": "YCp3 + N2H4 → Y(NH2NH)Cp2 + CpH (Cp is cyclopentadienyl, C5H5)", "ωB97M-V": 50.3, "PW6B95-D3(BJ)": 52.1, "PBE0-D3(BJ)": 37.5, "r²SCAN-D4": 22.9}, {"member": "YCp3 + SiH4 → Y(SiH3)Cp2 + CpH (Cp is cyclopentadienyl, C5H5)", "ωB97M-V": 131.7, "PW6B95-D3(BJ)": 110.7, "PBE0-D3(BJ)": 98.0, "r²SCAN-D4": 97.5}], "agreement": {"margin": 4.0, "all methods": {"on_each_member's_sign": {"agree": 4, "disagree": 1, "too_close_to_tell": 1}, "on_each_pair's_order": {"agree": 13, "disagree": 0, "too_close_to_tell": 2}}, "PW6B95-D3(BJ) against ωB97M-V": {"on_each_member's_sign": {"agree": 5, "disagree": 0, "too_close_to_tell": 1}, "on_each_pair's_order": {"agree": 13, "disagree": 0, "too_close_to_tell": 2}, "mean_difference": -5.68, "mean_absolute_difference_as_percent_of_the_mean_size": 24.5, "mean_absolute_difference_in_changes_between_members_as_percent_of_their_mean_size": 21.2}, "PBE0-D3(BJ) against ωB97M-V": {"on_each_member's_sign": {"agree": 4, "disagree": 1, "too_close_to_tell": 1}, "on_each_pair's_order": {"agree": 14, "disagree": 0, "too_close_to_tell": 1}, "mean_difference": -16.1, "mean_absolute_difference_as_percent_of_the_mean_size": 44.0, "mean_absolute_difference_in_changes_between_members_as_percent_of_their_mean_size": 17.5}, "r²SCAN-D4 against ωB97M-V": {"on_each_member's_sign": {"agree": 4, "disagree": 1, "too_close_to_tell": 1}, "on_each_pair's_order": {"agree": 14, "disagree": 0, "too_close_to_tell": 1}, "mean_difference": -25.6, "mean_absolute_difference_as_percent_of_the_mean_size": 69.9, "mean_absolute_difference_in_changes_between_members_as_percent_of_their_mean_size": 8.7}}}]}